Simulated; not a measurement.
{"material": "Cmcm ZrSi(010) on Ia-3 Mg₃P₂(100)", "family": "metals on semiconductors and insulators", "design": {"substrate": "Mg3P2", "film": "ZrSi", "fit": 1}, "method": "One abrupt interface between two stoichiometric slabs in vacuum, at 0 K, with the film strained to the substrate. Indices are on the axes of each space group's standard setting. Each crystal was relaxed beforehand in r²SCAN+rVV10 in VASP. The learned potential PET-MAD ranked its faces and endings, and with D3 chose the arrangement, and but for magnetic metals and some other magnets set the film's thinning and inner displacements and each slab's far face, which DFT holds as they are. r²SCAN+rVV10 in our DFT code (PAW, 480 eV, dipole correction) relaxed up to 6 Å on each side of the interface, and the same atoms of each slab alone, for up to three pairs of endings. The values are those of the pair with the highest work of separation less the cost of its two cuts, which is the potential's less what the bare slabs gain in DFT. Band edges are those of the unstrained bulk crystals in HSE06, plus any spin–orbit shift from r²SCAN in VASP, lined up by the atoms' potentials in each slab's middle, and followed to the interface along any field there.", "check_against_measurements": {"summary": "The barriers were compared with published measurements on 249 pairs, whatever face was measured and with a pair's two barriers related by its measured gap, and were 0.45 eV off for electrons and 0.53 for holes (root mean square), with the largest misses on wide gaps. Their differences between two substrates under one metal beat predicting none, though for electrons only narrowly without the gaps of over 5 eV, but those between two metals on one substrate didn't: they were 0.44 eV off against 0.38, though 70% of those measured at 0.2 eV or more had the right sign. The works were compared with those of 62 pairs, mostly from liquid drops on ceramics or glass and then raised by 28% (the median by which the solid metals' calculated surface energies exceed their liquids' measured surface tensions), and were 0.76 J/m² too high on average, most of all on nitrides, SiC and diamond, and their differences were worse than predicting none (1.04 against 0.54 J/m²). The dipole is unchecked. Where two metals' barriers were calculated to differ by 0.65 eV or more, the measured difference was typically a third of that, so a ranking of metals is the calculation's, and may not hold in real contacts. The 25 electron barriers that were calculated at 0.6 eV or less, with 1.5 eV or more for holes, were 0.5 eV too low on average. About a fifth of the library was added after this comparison: most of its magnets, ordered alloys and semimetals, every crystal of over 24 atoms, and those with Pr, Nd or a noble gas. Eleven electron barriers with those metals, seven of them Cr's, were then 0.77 eV off, or 0.43 without Cr on BN, which was 2.2 eV too low. Three more were stopped unfinished.", "properties": {"electron barrier": {"bar": "missed, with an error in a change of substrate of 0.63 eV, against a bar of 0.40 and 1.31 for predicting no change", "least_change_taken_as_resolved": "0.65 eV"}, "hole barrier": {"bar": "missed, with an error in a change of substrate of 0.80 eV, against a bar of 0.40 and 1.71 for predicting no change", "least_change_taken_as_resolved": "0.8 eV"}}, "failed": {"a barrier's change between two metals on one substrate": "an error of 0.44 eV, against a bar of 0.40 and 0.38 for predicting no change", "work of separation": "an error in a change of 1.04 J/m², against a bar of 0.45 and 0.54 for predicting no change"}}, "known_limit": "Against measurements of liquid metals on crystals with a gap, this method's works of separation did worse than predicting no change. They are those of ideal, clean faces, and can be many times the measured ones, above all on diamond, SiC and nitrides.", "warnings": ["Only those faces of Mg₃P₂ that have small cells were tried, so it may have one of lower energy.", "Nothing tests how far the two crystals would react in time, or whether this interface could be grown. Other faces, endings or oxygen contents can give very different values."], "caution": "Some of these results are doubtful; see the notes after them.", "substrate": {"formula": "Mg3P2", "space_group": "Ia-3", "lattice_lengths_A": [11.969, 11.969, 11.969], "face": "(100)", "cells_in_the_ending": 1, "outer_planes_before_relaxing": "Mg₂, P₄ at 1.6 Å, Mg₆ at 2.8 Å (the cut goes through a plane of Mg₈, and leaves it partly filled, with Mg₂)", "on_the_relaxed_bare_face": "each element's outermost atom lies at a depth of 0.0 Å for P and 0.6 Å for Mg", "hse06_gap_eV": 2.23, "r2scan_rvv10_gap_without_spin_orbit_coupling_eV": 1.91, "spin_orbit_coupling_included": false, "bare_ionisation_energy_eV": 6.12, "bare_electron_affinity_eV": 3.88}, "film": {"formula": "ZrSi", "space_group": "Cmcm", "lattice_lengths_A": [3.763, 9.933, 3.751], "face": "(010)", "cells_in_the_ending": 1, "outer_planes_before_relaxing": "Si, Zr at 0.7 Å, Zr at 2.7 Å", "on_the_relaxed_bare_face": "each element's outermost atom lies at a depth of 0.0 Å for Si and 0.5 Å for Zr", "note": "The lattice lengths are the unstrained crystal's, and the bare levels the strained film's.", "bare_work_function_eV": 4.56}, "fit": "10 cells of ZrSi(010) on 1 of Mg₃P₂(100), with [301] along [001], in 143.2 Å² and 280 atoms; the film is strained by +0.9% and +0.6% in the plane and −0.1% along its normal", "values": {"electron_barrier_eV": 0.72, "hole_barrier_eV": 1.52, "work_of_separation_J_per_m2": 1.28, "shortest_distance_across_A": 2.31, "interface_dipole_eV": -0.04}, "standard_errors": {}, "definitions": {"electron_barrier_eV": "The substrate's conduction edge less the Fermi level.", "hole_barrier_eV": "The Fermi level less the substrate's valence edge.", "work_of_separation_J_per_m2": "The energy to part the interface into two relaxed slabs, with the film still strained.", "shortest_distance_across_A": "The shortest distance between an atom of the substrate and one of the film.", "interface_dipole_eV": "How far joining raises the film's levels against the substrate's, from where a common vacuum level puts them."}, "search": ["the learned potential PET-MAD, with D3's dispersion, relaxed 32 placings of 2 pairs of endings, and has a work of separation of 1.39 J/m² for this one", "Mg₃P₂ ends, before relaxing and in one cell of its face, in Mg₂, P₄ at 1.6 Å, Mg₆ at 2.8 Å (the cut goes through a plane of Mg₈, and leaves it partly filled, with Mg₂)", "ZrSi ends, before relaxing and in one cell of its face, in Si, Zr at 0.7 Å, Zr at 2.7 Å"], "other_endings": [], "bonding": "shortest distance across 2.31 Å (Si–P, the film's atom first); contacts within 1.17 times their covalent radii and 0.7 Å of both atoms' shortest: Si–P 3.5 per nm² at 2.31–2.36 Å, Si–Mg 6.3 per nm² at 2.54–2.91 Å, Zr–P 4.2 per nm² at 2.56–3.10 Å, Zr–Mg 3.5 per nm² at 3.02–3.36 Å", "structure": {"cell_A": [[11.968, 0.0, 0.0], [0.0, 11.968, 0.0], [0.0, 0.0, 53.76]], "symbols": "Mg Mg P P P P Mg Mg Mg Mg Mg Mg Mg Mg Mg Mg P P P P P P P P Mg Mg Mg Mg Mg Mg Mg Mg Mg Mg Mg Mg P P P P P P P P Mg Mg Mg Mg Mg Mg Mg Mg Mg Mg Mg Mg P P P P P P P P Mg Mg Mg Mg Mg Mg Mg Mg Mg Mg Mg Mg P P P P P P P P Mg Mg Mg Mg Mg Mg Mg Mg Mg Mg Mg Mg P P P P P P P P Mg Mg Mg Mg Mg Mg Mg Mg Mg Mg Mg Mg P P P P P P P P Mg Mg Mg Mg Mg Mg Mg Mg Mg Mg Mg Mg P P P P P P P P Mg Mg Mg Mg Mg Mg Mg Mg Mg Mg P P P P Mg Mg Si Zr Zr Si Si Zr Zr Si Si Zr Zr Si Si Zr Zr Si Si Zr Zr Si Si Zr Zr Si Si Zr Zr Si Si Zr Zr Si Si Zr Zr Si Si Zr Zr Si Si Zr Zr Si Si Zr Zr Si Si Zr Zr Si Si Zr Zr Si Si Zr Zr Si Si Zr Zr Si Si Zr Zr Si Si Zr Zr Si Si Zr Zr Si Si Zr Zr Si Si Zr Zr Si Si Zr Zr Si Si Zr Zr Si Si Zr Zr Si Si Zr Zr Si Si Zr Zr Si Si Zr Zr Si Si Zr Zr Si Si Zr Zr Si Si Zr Zr Si", "substrate_atoms": 160, "positions_from_the_learned_potential_A": [[1.48, 1.61, 7.16], [4.47, 10.34, 7.15], [5.63, 8.65, 8.18], [0.35, 3.33, 8.17], [2.98, 11.97, 8.03], [8.98, 5.99, 8.54], [1.71, 10.61, 9.78], [10.39, 4.22, 9.43], [7.56, 7.77, 9.42], [4.26, 1.36, 9.78], [1.7, 4.6, 9.77], [4.29, 7.37, 9.78], [7.66, 4.77, 10.24], [0.85, 1.82, 10.22], [10.3, 7.21, 10.24], [5.12, 10.15, 10.22], [8.88, 8.99, 11.23], [9.08, 2.99, 11.23], [2.98, 2.98, 11.21], [3.0, 8.99, 11.21], [5.91, 0.28, 11.22], [0.08, 5.74, 11.25], [0.07, 11.7, 11.22], [5.91, 6.23, 11.26], [10.56, 1.4, 12.5], [4.61, 4.52, 12.5], [7.39, 10.57, 12.49], [1.37, 7.45, 12.5], [4.26, 1.33, 12.84], [1.72, 10.64, 12.84], [7.73, 7.38, 12.77], [10.22, 4.59, 12.77], [4.56, 7.7, 12.93], [7.44, 1.78, 12.7], [10.51, 10.19, 12.7], [1.43, 4.27, 12.93], [2.99, 5.98, 13.94], [8.98, 0.0, 13.94], [11.69, 2.99, 14.23], [0.28, 8.98, 14.23], [6.27, 8.98, 14.23], [5.7, 2.99, 14.23], [8.98, 5.98, 14.51], [2.99, 0.0, 14.51], [7.42, 4.23, 15.59], [4.55, 10.22, 15.59], [1.44, 1.75, 15.59], [10.53, 7.73, 15.59], [7.73, 10.61, 15.66], [10.22, 1.36, 15.66], [4.23, 4.62, 15.66], [1.75, 7.34, 15.66], [1.36, 10.53, 15.98], [7.34, 7.42, 15.98], [4.62, 1.44, 15.98], [10.61, 4.55, 15.98], [2.99, 2.99, 17.22], [2.99, 8.98, 17.22], [8.98, 8.98, 17.22], [8.98, 2.99, 17.22], [0.0, 6.27, 17.22], [5.98, 11.69, 17.22], [5.98, 5.7, 17.22], [0.0, 0.28, 17.22], [4.62, 7.42, 18.46], [10.61, 10.53, 18.46], [1.36, 4.55, 18.46], [7.34, 1.44, 18.46], [10.22, 7.34, 18.77], [7.73, 4.62, 18.77], [1.75, 1.36, 18.77], [4.23, 10.61, 18.77], [10.53, 1.75, 18.85], [1.44, 7.73, 18.85], [4.55, 4.23, 18.85], [7.42, 10.22, 18.85], [8.98, 0.0, 19.93], [2.99, 5.98, 19.93], [5.7, 8.98, 20.21], [6.27, 2.99, 20.21], [0.28, 2.99, 20.21], [11.69, 8.98, 20.21], [2.99, 0.0, 20.49], [8.98, 5.98, 20.49], [1.44, 10.22, 21.57], [10.53, 4.23, 21.57], [7.42, 7.73, 21.57], [4.55, 1.75, 21.57], [1.75, 4.62, 21.65], [4.23, 7.34, 21.65], [10.22, 10.61, 21.65], [7.73, 1.36, 21.65], [7.34, 4.55, 21.96], [1.36, 1.44, 21.96], [10.61, 7.42, 21.96], [4.62, 10.53, 21.96], [8.98, 8.98, 23.2], [8.98, 2.99, 23.2], [2.99, 2.99, 23.2], [2.99, 8.98, 23.2], [5.98, 0.28, 23.2], [0.0, 5.7, 23.2], [0.0, 11.69, 23.2], [5.98, 6.27, 23.2], [10.61, 1.44, 24.45], [4.62, 4.55, 24.45], [7.34, 10.53, 24.45], [1.36, 7.42, 24.45], [4.23, 1.36, 24.76], [1.75, 10.61, 24.76], [7.73, 7.34, 24.76], [10.22, 4.62, 24.76], [4.55, 7.73, 24.84], [7.42, 1.75, 24.84], [10.53, 10.22, 24.84], [1.44, 4.23, 24.84], [2.99, 5.98, 25.91], [8.98, 0.0, 25.91], [11.69, 2.99, 26.2], [0.28, 8.98, 26.2], [6.27, 8.98, 26.2], [5.7, 2.99, 26.2], [8.98, 5.98, 26.48], [2.99, 0.0, 26.48], [7.36, 4.36, 27.58], [4.5, 10.21, 27.51], [1.49, 1.78, 27.54], [10.59, 7.61, 27.58], [7.6, 10.45, 27.71], [10.34, 1.52, 27.69], [4.17, 4.64, 27.65], [1.81, 7.35, 27.61], [1.49, 10.54, 27.96], [7.32, 7.38, 27.89], [4.5, 1.44, 27.98], [10.63, 4.58, 27.88], [2.96, 3.01, 29.13], [3.06, 8.96, 29.06], [9.0, 8.69, 29.2], [8.95, 3.29, 29.22], [0.05, 6.14, 29.22], [5.83, 11.62, 29.09], [5.95, 5.81, 29.25], [0.15, 0.34, 29.07], [4.63, 7.64, 30.46], [10.38, 10.69, 28.89], [1.38, 4.37, 30.5], [7.57, 1.28, 28.94], [10.54, 6.75, 31.15], [7.48, 5.06, 31.08], [11.37, 0.62, 31.39], [1.53, 7.8, 30.55], [4.44, 4.19, 30.68], [6.63, 11.23, 31.37], [8.99, 11.93, 30.9], [2.99, 6.05, 31.44], [6.09, 2.88, 32.11], [11.91, 8.92, 32.14], [9.35, 9.57, 31.47], [8.71, 2.32, 31.47], [6.6, 7.09, 46.61], [4.21, 8.29, 46.11], [6.6, 7.09, 43.92], [4.21, 8.29, 43.33], [4.81, 6.5, 41.76], [6.0, 8.89, 41.1], [4.81, 6.5, 39.01], [6.0, 8.89, 38.35], [6.61, 7.09, 36.8], [4.22, 8.28, 36.18], [6.59, 7.09, 34.06], [4.25, 8.32, 33.43], [3.01, 5.89, 46.61], [0.62, 7.09, 46.11], [3.01, 5.9, 43.92], [0.62, 7.1, 43.33], [1.22, 5.3, 41.76], [2.41, 7.69, 41.1], [1.22, 5.3, 39.01], [2.41, 7.69, 38.35], [3.01, 5.9, 36.77], [0.6, 7.11, 36.18], [3.01, 5.87, 33.91], [0.53, 7.09, 33.48], [11.39, 4.7, 46.61], [8.99, 5.89, 46.11], [11.39, 4.7, 43.92], [9.0, 5.9, 43.33], [9.59, 4.1, 41.76], [10.79, 6.5, 41.1], [9.59, 4.1, 39.01], [10.79, 6.5, 38.35], [11.38, 4.71, 36.79], [9.0, 5.9, 36.13], [11.4, 4.71, 34.05], [8.99, 5.89, 33.27], [7.8, 3.5, 46.61], [5.4, 4.7, 46.11], [7.8, 3.5, 43.92], [5.4, 4.7, 43.33], [6.0, 2.91, 41.76], [7.2, 5.3, 41.1], [6.0, 2.91, 39.01], [7.2, 5.3, 38.35], [7.81, 3.5, 36.82], [5.43, 4.68, 36.17], [7.89, 3.49, 34.12], [5.49, 4.7, 33.47], [5.4, 10.68, 46.61], [3.01, 11.88, 46.11], [5.41, 10.68, 43.92], [3.01, 11.88, 43.33], [3.61, 10.09, 41.76], [4.81, 0.51, 41.1], [3.61, 10.09, 39.01], [4.81, 0.51, 38.35], [5.4, 10.69, 36.81], [3.01, 11.88, 36.23], [5.32, 10.69, 34.11], [3.01, 11.88, 33.49], [1.81, 9.48, 46.61], [11.39, 10.68, 46.11], [1.82, 9.49, 43.92], [11.39, 10.69, 43.33], [0.02, 8.89, 41.76], [1.21, 11.29, 41.1], [0.02, 8.89, 39.01], [1.22, 11.28, 38.35], [1.82, 9.48, 36.8], [11.4, 10.67, 36.18], [1.86, 9.5, 34.07], [11.44, 10.76, 33.48], [10.19, 8.29, 46.61], [7.8, 9.48, 46.11], [10.19, 8.29, 43.92], [7.8, 9.49, 43.33], [8.4, 7.69, 41.76], [9.59, 10.09, 41.1], [8.4, 7.69, 39.01], [9.59, 10.09, 38.35], [10.18, 8.3, 36.82], [7.78, 9.5, 36.19], [10.09, 8.3, 34.12], [7.68, 9.48, 33.49], [4.21, 2.3, 46.61], [1.81, 3.5, 46.11], [4.21, 2.31, 43.92], [1.81, 3.51, 43.33], [2.41, 1.71, 41.76], [3.61, 4.1, 41.1], [2.41, 1.71, 39.01], [3.61, 4.1, 38.35], [4.2, 2.32, 36.8], [1.8, 3.51, 36.18], [4.16, 2.31, 34.05], [1.76, 3.46, 33.42], [0.62, 1.11, 46.61], [10.19, 2.3, 46.11], [0.62, 1.11, 43.92], [10.19, 2.31, 43.33], [10.79, 0.51, 41.76], [0.02, 2.91, 41.1], [10.79, 0.51, 39.01], [0.02, 2.91, 38.35], [0.62, 1.11, 36.82], [10.21, 2.3, 36.2], [0.69, 1.1, 34.13], [10.31, 2.32, 33.52], [8.99, 11.88, 46.61], [6.6, 1.11, 46.11], [9.0, 11.88, 43.92], [6.6, 1.11, 43.33], [7.2, 11.28, 41.76], [8.4, 1.71, 41.1], [7.2, 11.29, 39.01], [8.4, 1.71, 38.35], [9.0, 11.88, 36.74], [6.59, 1.12, 36.18], [8.99, 11.88, 33.84], [6.55, 1.05, 33.48]], "relaxed_positions_A": [[1.48, 1.61, 7.16], [4.47, 10.34, 7.15], [5.63, 8.65, 8.18], [0.35, 3.33, 8.17], [2.98, 11.97, 8.03], [8.98, 5.99, 8.54], [1.71, 10.61, 9.78], [10.39, 4.22, 9.43], [7.56, 7.77, 9.42], [4.26, 1.36, 9.78], [1.7, 4.6, 9.77], [4.29, 7.37, 9.78], [7.66, 4.77, 10.24], [0.85, 1.82, 10.22], [10.3, 7.21, 10.24], [5.12, 10.15, 10.22], [8.88, 8.99, 11.23], [9.08, 2.99, 11.23], [2.98, 2.98, 11.21], [3.0, 8.99, 11.21], [5.91, 0.28, 11.22], [0.08, 5.74, 11.25], [0.07, 11.7, 11.22], [5.91, 6.23, 11.26], [10.56, 1.4, 12.5], [4.61, 4.52, 12.5], [7.39, 10.57, 12.49], [1.37, 7.45, 12.5], [4.26, 1.33, 12.84], [1.72, 10.64, 12.84], [7.73, 7.38, 12.77], [10.22, 4.59, 12.77], [4.56, 7.7, 12.93], [7.44, 1.78, 12.7], [10.51, 10.19, 12.7], [1.43, 4.27, 12.93], [2.99, 5.98, 13.94], [8.98, 0.0, 13.94], [11.69, 2.99, 14.23], [0.28, 8.98, 14.23], [6.27, 8.98, 14.23], [5.7, 2.99, 14.23], [8.98, 5.98, 14.51], [2.99, 0.0, 14.51], [7.42, 4.23, 15.59], [4.55, 10.22, 15.59], [1.44, 1.75, 15.59], [10.53, 7.73, 15.59], [7.73, 10.61, 15.66], [10.22, 1.36, 15.66], [4.23, 4.62, 15.66], [1.75, 7.34, 15.66], [1.36, 10.53, 15.98], [7.34, 7.42, 15.98], [4.62, 1.44, 15.98], [10.61, 4.55, 15.98], [2.99, 2.99, 17.22], [2.99, 8.98, 17.22], [8.98, 8.98, 17.22], [8.98, 2.99, 17.22], [0.0, 6.27, 17.22], [5.98, 11.69, 17.22], [5.98, 5.7, 17.22], [0.0, 0.28, 17.22], [4.62, 7.42, 18.46], [10.61, 10.53, 18.46], [1.36, 4.55, 18.46], [7.34, 1.44, 18.46], [10.22, 7.34, 18.77], [7.73, 4.62, 18.77], [1.75, 1.36, 18.77], [4.23, 10.61, 18.77], [10.53, 1.75, 18.85], [1.44, 7.73, 18.85], [4.55, 4.23, 18.85], [7.42, 10.22, 18.85], [8.98, 0.0, 19.93], [2.99, 5.98, 19.93], [5.7, 8.98, 20.21], [6.27, 2.99, 20.21], [0.28, 2.99, 20.21], [11.69, 8.98, 20.21], [2.99, 0.0, 20.49], [8.98, 5.98, 20.49], [1.44, 10.22, 21.57], [10.53, 4.23, 21.57], [7.42, 7.73, 21.57], [4.55, 1.75, 21.57], [1.75, 4.62, 21.65], [4.23, 7.34, 21.65], [10.22, 10.61, 21.65], [7.73, 1.36, 21.65], [7.34, 4.55, 21.96], [1.36, 1.44, 21.96], [10.61, 7.42, 21.96], [4.62, 10.53, 21.96], [8.98, 8.98, 23.2], [8.98, 2.99, 23.2], [2.99, 2.99, 23.2], [2.99, 8.98, 23.2], [5.98, 0.28, 23.2], [0.0, 5.7, 23.2], [0.0, 11.69, 23.2], [5.98, 6.27, 23.2], [10.61, 1.44, 24.45], [4.62, 4.55, 24.45], [7.34, 10.53, 24.45], [1.36, 7.42, 24.45], [4.23, 1.36, 24.76], [1.75, 10.61, 24.76], [7.73, 7.34, 24.76], [10.22, 4.62, 24.76], [4.55, 7.73, 24.84], [7.42, 1.75, 24.84], [10.53, 10.22, 24.84], [1.44, 4.23, 24.84], [2.99, 5.98, 25.91], [8.98, 0.0, 25.91], [11.69, 2.99, 26.2], [0.28, 8.98, 26.2], [6.27, 8.98, 26.2], [5.7, 2.99, 26.2], [8.98, 5.98, 26.48], [2.99, 0.0, 26.48], [7.37, 4.34, 27.56], [4.51, 10.25, 27.45], [1.51, 1.87, 27.65], [10.6, 7.62, 27.6], [7.59, 10.45, 27.72], [10.35, 1.53, 27.71], [4.19, 4.68, 27.69], [1.8, 7.31, 27.6], [1.48, 10.57, 27.93], [7.36, 7.38, 27.87], [4.46, 1.49, 28.08], [10.67, 4.59, 27.91], [2.96, 3.19, 29.28], [3.05, 8.97, 28.95], [9.0, 8.71, 29.18], [8.95, 3.28, 29.21], [0.1, 6.14, 29.3], [5.8, 11.62, 29.1], [5.99, 5.82, 29.26], [0.16, 0.35, 29.1], [4.77, 7.8, 30.22], [10.33, 10.74, 28.89], [1.43, 4.55, 30.85], [7.58, 1.24, 29.01], [10.5, 6.69, 31.18], [7.54, 4.95, 31.05], [11.35, 0.5, 31.44], [1.49, 7.97, 30.49], [4.45, 4.45, 30.86], [6.63, 11.2, 31.38], [8.97, 11.91, 30.86], [3.18, 6.64, 31.72], [6.12, 2.78, 32.12], [11.84, 8.79, 32.19], [9.33, 9.56, 31.49], [8.8, 2.3, 31.49], [6.55, 6.94, 46.65], [4.16, 8.14, 46.15], [6.56, 6.94, 43.96], [4.16, 8.14, 43.37], [4.76, 6.35, 41.81], [5.95, 8.74, 41.15], [4.76, 6.35, 39.06], [5.96, 8.74, 38.4], [6.55, 6.94, 36.83], [4.15, 8.11, 36.13], [6.58, 6.92, 34.1], [4.17, 8.05, 33.32], [2.96, 5.74, 46.65], [0.57, 6.94, 46.15], [2.96, 5.75, 43.96], [0.57, 6.95, 43.37], [1.17, 5.15, 41.81], [2.36, 7.54, 41.15], [1.17, 5.15, 39.06], [2.36, 7.54, 38.4], [2.96, 5.74, 36.83], [0.56, 6.96, 36.18], [2.94, 5.63, 34.06], [0.5, 6.93, 33.48], [11.34, 4.55, 46.65], [8.95, 5.74, 46.15], [11.34, 4.55, 43.96], [8.95, 5.75, 43.37], [9.55, 3.95, 41.81], [10.74, 6.35, 41.15], [9.55, 3.95, 39.06], [10.74, 6.35, 38.4], [11.33, 4.57, 36.82], [8.95, 5.76, 36.13], [11.36, 4.57, 34.08], [8.96, 5.75, 33.24], [7.75, 3.35, 46.65], [5.36, 4.55, 46.15], [7.75, 3.35, 43.96], [5.36, 4.55, 43.37], [5.96, 2.76, 41.81], [7.15, 5.15, 41.15], [5.96, 2.76, 39.06], [7.15, 5.15, 38.4], [7.77, 3.36, 36.85], [5.37, 4.53, 36.2], [7.82, 3.34, 34.15], [5.43, 4.57, 33.48], [5.36, 10.53, 46.65], [2.96, 11.73, 46.15], [5.36, 10.53, 43.96], [2.96, 11.73, 43.37], [3.56, 9.94, 41.81], [4.76, 0.36, 41.15], [3.56, 9.94, 39.06], [4.76, 0.36, 38.4], [5.34, 10.53, 36.82], [2.96, 11.73, 36.21], [5.26, 10.51, 34.08], [2.95, 11.73, 33.42], [1.77, 9.33, 46.65], [11.34, 10.53, 46.15], [1.77, 9.34, 43.96], [11.34, 10.54, 43.37], [-0.03, 8.74, 41.81], [1.17, 11.13, 41.15], [-0.03, 8.74, 39.06], [1.17, 11.13, 38.4], [1.78, 9.33, 36.83], [11.36, 10.53, 36.2], [1.8, 9.37, 34.11], [11.38, 10.63, 33.52], [10.14, 8.14, 46.65], [7.75, 9.33, 46.15], [10.15, 8.14, 43.96], [7.75, 9.34, 43.37], [8.35, 7.54, 41.81], [9.54, 9.94, 41.15], [8.35, 7.54, 39.06], [9.55, 9.94, 38.4], [10.13, 8.15, 36.85], [7.73, 9.34, 36.19], [10.06, 8.19, 34.15], [7.65, 9.34, 33.46], [4.16, 2.15, 46.65], [1.77, 3.35, 46.15], [4.16, 2.16, 43.96], [1.77, 3.35, 43.37], [2.36, 1.56, 41.81], [3.56, 3.95, 41.15], [2.37, 1.56, 39.06], [3.56, 3.95, 38.4], [4.14, 2.16, 36.82], [1.75, 3.36, 36.18], [4.13, 2.15, 34.05], [1.74, 3.31, 33.38], [0.57, 0.95, 46.65], [10.14, 2.15, 46.15], [0.57, 0.96, 43.96], [10.14, 2.16, 43.37], [10.74, 0.36, 41.81], [-0.03, 2.76, 41.15], [10.74, 0.36, 39.06], [-0.03, 2.76, 38.4], [0.58, 0.96, 36.87], [10.16, 2.16, 36.23], [0.67, 0.97, 34.17], [10.27, 2.17, 33.56], [8.95, 11.73, 46.65], [6.55, 0.95, 46.15], [8.95, 11.73, 43.96], [6.55, 0.96, 43.37], [7.15, 11.13, 41.81], [8.35, 1.56, 41.15], [7.15, 11.13, 39.06], [8.35, 1.56, 38.4], [8.94, 11.73, 36.78], [6.54, 0.98, 36.2], [8.94, 11.75, 33.95], [6.51, 0.92, 33.51]], "largest_force_eV_per_A": 0.028}, "notes_on_the_results": {"warnings": ["Mg₃P₂'s bare levels, and so the dipole, are those of its partly filled plane, and may be far from a real surface's. So may the line-up, where the crystals hardly bond.", "The joined cell has rearranged, moving an atom of Mg in Mg₃P₂ by 2.6 Å, and another search could end elsewhere.", "Alone, the slab of Mg₃P₂ has rearranged, moving an atom of Mg by 2.7 Å. Its bare levels are that slab's, and the work is measured against it."]}, "run_times": ["structure search with the learned potential PET-MAD and D3 (280 atoms): 585 s on 16 vCPUs (Intel Xeon).", "r²SCAN+rVV10 potentials and edges of a bulk crystal in our DFT code (40 atoms): 16 s on 16 vCPUs (Intel Xeon).", "HSE06 band edges of a bulk crystal in our DFT code (40 atoms): 53 s on 16 vCPUs (Intel Xeon).", "r²SCAN+rVV10 relaxation of a slab in our DFT code, 3 runs (120 to 280 atoms): 98 to 1,612 s each on 16 vCPUs (AMD EPYC).", "r²SCAN+rVV10 single point of a slab in our DFT code (280 atoms): 1,476 s on 60 vCPUs (Intel Xeon).", "r²SCAN+rVV10 single point of a slab in our DFT code, 2 runs (120 to 160 atoms): 44 to 278 s each on 16 vCPUs (AMD EPYC)."]}